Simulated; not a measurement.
{"series": "Thermal ALD from [Cu(iPr-amd)]2 and Al(CH3)3 and then H2", "what_changes": "the film or its face", "about": "These values are gathered from the members' own records, and the series may have further members that aren't given here. A pair of members is compared in the methods that have both. The methods disagree on it if two put it in opposite orders, each by more than any stated margin, and it's otherwise too close to tell if one is within that margin. Signs are counted likewise. A percentage is null where the mean size is within the margin. Agreement between methods doesn't show that they're right.", "quantities": [{"quantity": "the lowest temperature at which the precursor by itself goes on depositing its metal, or a carbide, nitride, oxide or phosphide of it, in K", "methods_and_checks": ["Our own mean-field simulations of thermal ALD on one face of the film, every 25 °C from 50 to 650 °C, with rate constants from plane-wave DFT: rev-vdW-DF2's structures and vibrations, and each functional's single points. Doses are 10 Pa of the precursor for 2 s and 100 Pa of each co-reactant for 10 s. optB88-vdW is close kin to rev-vdW-DF2, and RPBE has no dispersion, which can give a molecule a false barrier to landing. The model has only the film's own surface and buries free carbon only where a quantity says so, so it can miss the decomposition that ends a real window. It assumes that by-products never return, so that an uphill cycle can run, that a dose of Si or B limits itself, and that just one layer of a compound film can react in a cycle, and mixes freely. It also assumes that H and a co-reactant's own species don't crowd the precursor's, though in DFT's layers they do. Many windows rest on that, so a note gives rev-vdW-DF2's value with shared crowding where it differs. Each cycle has its own list of steps, whose choice can change a carbon-bearing precursor's growth hundreds of times, and decide whether there is any. A full layer can jam, since a step's products need their whole size in it, which can give a false lack of growth. Growth can be very sensitive to those sizes: making one residue 7% smaller cut one cycle's a hundredfold, and giving fragments that differ only in H their own sizes, in place of one, moved some onsets by over 200 K, in several functionals alike. Growth counts as the film's where it's near its composition, the precursor doesn't go on depositing with its residues, and no one foreign solid stays favoured, with over one atom a nm² of its foreign elements on the face, through all the doses (in unlimited growth, the precursor's) of the last cycle, or of most of the last ones where they swing. One usually is after some dose, so a real film may be impure. Growth doesn't count as self-limited where a longer dose of the precursor, or of a co-reactant with Al or Zn, was found to raise the deposit steeply, to several layers. All four functionals put every checked deposition from a halide, a carbonyl or RuO4 too far uphill, by about half of its enthalpy's mean size, so a lack of growth, or etching, may be false even where they agree. This model missed our pass mark against published processes (70% of each outcome right, and temperatures within 50 K, better than guessing their median and 75% in order). So did an earlier version, whose cases guided its changes. It ran at its own doses, on flat faces, and is fitted to no case, but wasn't built blind to any. Growth counted, self-limited or not, at any temperature that the paper tried, unless one foreign solid stayed favoured. The figures are rev-vdW-DF2's. Its new cases are too few for a pass. Of 6 processes that grew the metal, it grew it in 3, but all of those are just old cases with one more dose. In 6 that grew an oxide or a nitride, it grew no metal, but nothing else either. For 7 precursors, its temperatures of decomposition were a mean 219 K from the published ones (42% of the absolute temperature; +162 K with its sign), or 120 K (23%; +40 K) if their carbon can become graphite, against 85 K for guessing their median. Many of the published ones are only upper bounds, and one is disputed. On the old cases, which are no test of the changes, it grew the metal in 19 of the 24 that did (RPBE in 4, and rev-vdW-DF2 in 2 if every adsorbate crowds every other), and wrongly in 3 of the 11 that didn't. It was off by 78 K (16%; +58 K) in 18 lowest reported temperatures of growth, against 47 K for guessing, and by 267 K (50%; +255 K) in 8 of decomposition, or 126 K (24%; +37 K) with graphite, against 86 K. Temperatures outside 50 to 650 °C count as those ends, and without graphite 9 of the 15 precursors didn't decompose below 650 °C. Most of the processes that grew the metal burn the ligands of Ru, Rh or Ir, and none confirms the model's growth from a chloride, or of a silicide or an aluminide. The model also missed our pass mark on published processes for Co, Cu, Ni, Pt, W and four nitrides, with no silicide or aluminide among them. They were listed beforehand, but the model was then changed after runs on closely related cycles, and a few weren't calculated. In rev-vdW-DF2 it grew the metal in 13 of 15 that did (7 if every adsorbate crowds every other, and 4 in RPBE), though two of those were only a Cu precursor's own decomposition. The count stayed at 13 until more of nitrogen's steps were added, which made it 14, but that came after these results had been seen, so the gain is no test. It grew the metal in just 2 of 12 more that had been set aside as poorer tests. It grew a conducting nitride in 2 of 10 that did, and only from 450 °C. Of 28 that gave an oxide, another nitride or nothing, it wrongly grew the conductor in 11 (4 with that crowding), and nothing in 14. With O₂ or O₃ as the only co-reactant, all 12 processes of Co, Cu, Ni and W really gave oxides, but it gave the metal in 7. It was off by a mean 122 K (23% of the absolute temperature; +89 K with its sign) in 11 lowest reported temperatures of growth, most of all on the nitrides, against 79 K for guessing their median. In 11 temperatures of decomposition, many only bounds and none on Cu or Ni, it was off by 264 K (51%; +264 K), or 135 K (26%; +84 K) with graphite, against 66 K. Those figures count as 650 °C the 2 that didn't grow below that, and the 7 that didn't decompose (1 with graphite)."], "members": [{"member": "η₂-CuAl(001)", "note": "Any metal from the precursor by itself grows at this compound face's rates, though it would soon cover the face, so such growth may be false. As the precursor lands, a ligand already lets go of much of its hold on the metal, so its binding includes that, and its first barriers aren't those of the whole molecule. Whether a search finds such a form is partly chance, and can make similar precursors' binding differ by over 2 eV. The precursor's carbon has no sink in the model's main runs, so any that stays shuts the face, and limits the growth by assumption. A lack of deposition by the precursor alone, or a window's upper end, is therefore no sign that it's stable. In the other limit, if its carbon can also become graphite with no barrier, which may be too easy, the precursor alone first goes on depositing at 525 °C in rev-vdW-DF2. Only bare C atoms and chains become graphite, so any other fragments can jam the face, and delay that by over 100 K. Near or below the simulated amounts of CH3*, DFT's layers rebuild the face or react, so their saturation is unsure, and a real face may go on reacting.", "rev-vdW-DF2": 823.0, "r²SCAN+rVV10": 823.0, "optB88-vdW": 848.0, "RPBE": 723.0}, {"member": "θ-CuAl₂(001)", "note": "No temperature can be given in rev-vdW-DF2, r²SCAN+rVV10, optB88-vdW and RPBE. As the precursor lands, a ligand already lets go of much of its hold on the metal, so its binding includes that, and its first barriers aren't those of the whole molecule. Whether a search finds such a form is partly chance, and can make similar precursors' binding differ by over 2 eV. The precursor's carbon has no sink in the model's main runs, so any that stays shuts the face, and limits the growth by assumption. A lack of deposition by the precursor alone, or a window's upper end, is therefore no sign that it's stable. In the other limit, if its carbon can also become graphite with no barrier, which may be too easy, the precursor alone still stops up to 650 °C in rev-vdW-DF2. Other residues, or fragments that don't reach bare C, can still shut the face, so that is no sign of stability either. Near or below the simulated amounts of N*, DFT's layers rebuild the face or react, so their saturation is unsure, and a real face may go on reacting."}, {"member": "θ-CuAl₂(101)", "note": "With shared crowding, 648 K. Any metal from the precursor by itself grows at this compound face's rates, though it would soon cover the face, so such growth may be false. As the precursor lands, a ligand already lets go of much of its hold on the metal, so its binding includes that, and its first barriers aren't those of the whole molecule. Whether a search finds such a form is partly chance, and can make similar precursors' binding differ by over 2 eV. The precursor's carbon has no sink in the model's main runs, so any that stays shuts the face, and limits the growth by assumption. A lack of deposition by the precursor alone, or a window's upper end, is therefore no sign that it's stable. In the other limit, if its carbon can also become graphite with no barrier, which may be too easy, the precursor alone first goes on depositing at 400 °C in rev-vdW-DF2. Only bare C atoms and chains become graphite, so any other fragments can jam the face, and delay that by over 100 K. Near or below the simulated amounts of Cu*, C* and N*, DFT's layers rebuild the face or react, so their saturation is unsure, and a real face may go on reacting.", "rev-vdW-DF2": 598.0, "r²SCAN+rVV10": 498.0, "optB88-vdW": 623.0, "RPBE": 523.0}], "agreement": {"margin": 25.0, "all methods but RPBE": {"on_each_member's_sign": {"agree": 2, "disagree": 0}, "on_each_pair's_order": {"agree": 1, "disagree": 0}}, "all methods": {"on_each_member's_sign": {"agree": 2, "disagree": 0}, "on_each_pair's_order": {"agree": 1, "disagree": 0}}, "r²SCAN+rVV10 against rev-vdW-DF2": {"on_each_member's_sign": {"agree": 2, "disagree": 0}, "on_each_pair's_order": {"agree": 1, "disagree": 0}, "mean_difference": -50.0, "mean_absolute_difference_as_percent_of_the_mean_size": 7.0, "mean_absolute_difference_in_changes_between_members_as_percent_of_their_mean_size": 44.4}, "optB88-vdW against rev-vdW-DF2": {"on_each_member's_sign": {"agree": 2, "disagree": 0}, "on_each_pair's_order": {"agree": 1, "disagree": 0}, "mean_difference": 25.0, "mean_absolute_difference_as_percent_of_the_mean_size": 3.5, "mean_absolute_difference_in_changes_between_members_as_percent_of_their_mean_size": 0.0}, "RPBE against rev-vdW-DF2": {"on_each_member's_sign": {"agree": 2, "disagree": 0}, "on_each_pair's_order": {"agree": 1, "disagree": 0}, "mean_difference": -87.5, "mean_absolute_difference_as_percent_of_the_mean_size": 12.3, "mean_absolute_difference_in_changes_between_members_as_percent_of_their_mean_size": 11.1}}}, {"quantity": "the lowest temperature at which one dose of the precursor by itself leaves a C atom a nm² in broken ligands, in K", "methods_and_checks": ["Our own mean-field simulations of thermal ALD on one face of the film, every 25 °C from 50 to 650 °C, with rate constants from plane-wave DFT: rev-vdW-DF2's structures and vibrations, and each functional's single points. Doses are 10 Pa of the precursor for 2 s and 100 Pa of each co-reactant for 10 s. optB88-vdW is close kin to rev-vdW-DF2, and RPBE has no dispersion, which can give a molecule a false barrier to landing. The model has only the film's own surface and buries free carbon only where a quantity says so, so it can miss the decomposition that ends a real window. It assumes that by-products never return, so that an uphill cycle can run, that a dose of Si or B limits itself, and that just one layer of a compound film can react in a cycle, and mixes freely. It also assumes that H and a co-reactant's own species don't crowd the precursor's, though in DFT's layers they do. Many windows rest on that, so a note gives rev-vdW-DF2's value with shared crowding where it differs. Each cycle has its own list of steps, whose choice can change a carbon-bearing precursor's growth hundreds of times, and decide whether there is any. A full layer can jam, since a step's products need their whole size in it, which can give a false lack of growth. Growth can be very sensitive to those sizes: making one residue 7% smaller cut one cycle's a hundredfold, and giving fragments that differ only in H their own sizes, in place of one, moved some onsets by over 200 K, in several functionals alike. Growth counts as the film's where it's near its composition, the precursor doesn't go on depositing with its residues, and no one foreign solid stays favoured, with over one atom a nm² of its foreign elements on the face, through all the doses (in unlimited growth, the precursor's) of the last cycle, or of most of the last ones where they swing. One usually is after some dose, so a real film may be impure. Growth doesn't count as self-limited where a longer dose of the precursor, or of a co-reactant with Al or Zn, was found to raise the deposit steeply, to several layers. All four functionals put every checked deposition from a halide, a carbonyl or RuO4 too far uphill, by about half of its enthalpy's mean size, so a lack of growth, or etching, may be false even where they agree. This model missed our pass mark against published processes (70% of each outcome right, and temperatures within 50 K, better than guessing their median and 75% in order). So did an earlier version, whose cases guided its changes. It ran at its own doses, on flat faces, and is fitted to no case, but wasn't built blind to any. Growth counted, self-limited or not, at any temperature that the paper tried, unless one foreign solid stayed favoured. The figures are rev-vdW-DF2's. Its new cases are too few for a pass. Of 6 processes that grew the metal, it grew it in 3, but all of those are just old cases with one more dose. In 6 that grew an oxide or a nitride, it grew no metal, but nothing else either. For 7 precursors, its temperatures of decomposition were a mean 219 K from the published ones (42% of the absolute temperature; +162 K with its sign), or 120 K (23%; +40 K) if their carbon can become graphite, against 85 K for guessing their median. Many of the published ones are only upper bounds, and one is disputed. On the old cases, which are no test of the changes, it grew the metal in 19 of the 24 that did (RPBE in 4, and rev-vdW-DF2 in 2 if every adsorbate crowds every other), and wrongly in 3 of the 11 that didn't. It was off by 78 K (16%; +58 K) in 18 lowest reported temperatures of growth, against 47 K for guessing, and by 267 K (50%; +255 K) in 8 of decomposition, or 126 K (24%; +37 K) with graphite, against 86 K. Temperatures outside 50 to 650 °C count as those ends, and without graphite 9 of the 15 precursors didn't decompose below 650 °C. Most of the processes that grew the metal burn the ligands of Ru, Rh or Ir, and none confirms the model's growth from a chloride, or of a silicide or an aluminide. The model also missed our pass mark on published processes for Co, Cu, Ni, Pt, W and four nitrides, with no silicide or aluminide among them. They were listed beforehand, but the model was then changed after runs on closely related cycles, and a few weren't calculated. In rev-vdW-DF2 it grew the metal in 13 of 15 that did (7 if every adsorbate crowds every other, and 4 in RPBE), though two of those were only a Cu precursor's own decomposition. The count stayed at 13 until more of nitrogen's steps were added, which made it 14, but that came after these results had been seen, so the gain is no test. It grew the metal in just 2 of 12 more that had been set aside as poorer tests. It grew a conducting nitride in 2 of 10 that did, and only from 450 °C. Of 28 that gave an oxide, another nitride or nothing, it wrongly grew the conductor in 11 (4 with that crowding), and nothing in 14. With O₂ or O₃ as the only co-reactant, all 12 processes of Co, Cu, Ni and W really gave oxides, but it gave the metal in 7. It was off by a mean 122 K (23% of the absolute temperature; +89 K with its sign) in 11 lowest reported temperatures of growth, most of all on the nitrides, against 79 K for guessing their median. In 11 temperatures of decomposition, many only bounds and none on Cu or Ni, it was off by 264 K (51%; +264 K), or 135 K (26%; +84 K) with graphite, against 66 K. Those figures count as 650 °C the 2 that didn't grow below that, and the 7 that didn't decompose (1 with graphite)."], "members": [{"member": "η₂-CuAl(001)", "note": "Any metal from the precursor by itself grows at this compound face's rates, though it would soon cover the face, so such growth may be false. As the precursor lands, a ligand already lets go of much of its hold on the metal, so its binding includes that, and its first barriers aren't those of the whole molecule. Whether a search finds such a form is partly chance, and can make similar precursors' binding differ by over 2 eV. The precursor's carbon has no sink in the model's main runs, so any that stays shuts the face, and limits the growth by assumption. A lack of deposition by the precursor alone, or a window's upper end, is therefore no sign that it's stable. In the other limit, if its carbon can also become graphite with no barrier, which may be too easy, the precursor alone first goes on depositing at 525 °C in rev-vdW-DF2. Only bare C atoms and chains become graphite, so any other fragments can jam the face, and delay that by over 100 K. Near or below the simulated amounts of CH3*, DFT's layers rebuild the face or react, so their saturation is unsure, and a real face may go on reacting.", "rev-vdW-DF2": 373.0, "r²SCAN+rVV10": 373.0, "optB88-vdW": 348.0, "RPBE": 498.0}, {"member": "θ-CuAl₂(001)", "note": "Perhaps lower in rev-vdW-DF2, r²SCAN+rVV10, optB88-vdW and RPBE. As the precursor lands, a ligand already lets go of much of its hold on the metal, so its binding includes that, and its first barriers aren't those of the whole molecule. Whether a search finds such a form is partly chance, and can make similar precursors' binding differ by over 2 eV. The precursor's carbon has no sink in the model's main runs, so any that stays shuts the face, and limits the growth by assumption. A lack of deposition by the precursor alone, or a window's upper end, is therefore no sign that it's stable. In the other limit, if its carbon can also become graphite with no barrier, which may be too easy, the precursor alone still stops up to 650 °C in rev-vdW-DF2. Other residues, or fragments that don't reach bare C, can still shut the face, so that is no sign of stability either. Near or below the simulated amounts of N*, DFT's layers rebuild the face or react, so their saturation is unsure, and a real face may go on reacting.", "rev-vdW-DF2": 323.0, "r²SCAN+rVV10": 323.0, "optB88-vdW": 323.0, "RPBE": 323.0}, {"member": "θ-CuAl₂(101)", "note": "With shared crowding, 498 K. Any metal from the precursor by itself grows at this compound face's rates, though it would soon cover the face, so such growth may be false. As the precursor lands, a ligand already lets go of much of its hold on the metal, so its binding includes that, and its first barriers aren't those of the whole molecule. Whether a search finds such a form is partly chance, and can make similar precursors' binding differ by over 2 eV. The precursor's carbon has no sink in the model's main runs, so any that stays shuts the face, and limits the growth by assumption. A lack of deposition by the precursor alone, or a window's upper end, is therefore no sign that it's stable. In the other limit, if its carbon can also become graphite with no barrier, which may be too easy, the precursor alone first goes on depositing at 400 °C in rev-vdW-DF2. Only bare C atoms and chains become graphite, so any other fragments can jam the face, and delay that by over 100 K. Near or below the simulated amounts of Cu*, C* and N*, DFT's layers rebuild the face or react, so their saturation is unsure, and a real face may go on reacting.", "rev-vdW-DF2": 398.0, "r²SCAN+rVV10": 423.0, "optB88-vdW": 398.0, "RPBE": 448.0}], "agreement": {"margin": 25.0, "all methods but RPBE": {"on_each_member's_sign": {"agree": 3, "disagree": 0}, "on_each_pair's_order": {"agree": 1, "disagree": 0, "too_close_to_tell": 2}}, "all methods": {"on_each_member's_sign": {"agree": 3, "disagree": 0}, "on_each_pair's_order": {"agree": 1, "disagree": 1, "too_close_to_tell": 1}}, "r²SCAN+rVV10 against rev-vdW-DF2": {"on_each_member's_sign": {"agree": 3, "disagree": 0}, "on_each_pair's_order": {"agree": 2, "disagree": 0, "too_close_to_tell": 1}, "mean_difference": 8.33, "mean_absolute_difference_as_percent_of_the_mean_size": 2.3, "mean_absolute_difference_in_changes_between_members_as_percent_of_their_mean_size": 33.3}, "optB88-vdW against rev-vdW-DF2": {"on_each_member's_sign": {"agree": 3, "disagree": 0}, "on_each_pair's_order": {"agree": 1, "disagree": 0, "too_close_to_tell": 2}, "mean_difference": -8.33, "mean_absolute_difference_as_percent_of_the_mean_size": 2.3, "mean_absolute_difference_in_changes_between_members_as_percent_of_their_mean_size": 33.3}, "RPBE against rev-vdW-DF2": {"on_each_member's_sign": {"agree": 3, "disagree": 0}, "on_each_pair's_order": {"agree": 2, "disagree": 0, "too_close_to_tell": 1}, "mean_difference": 58.3, "mean_absolute_difference_as_percent_of_the_mean_size": 16.0, "mean_absolute_difference_in_changes_between_members_as_percent_of_their_mean_size": 166.7}}}, {"quantity": "the lowest temperature at which the precursor by itself goes on depositing if its carbon can also become graphite with no barrier, in K", "methods_and_checks": ["Our own mean-field simulations of thermal ALD on one face of the film, every 25 °C from 50 to 650 °C, with rate constants from plane-wave DFT: rev-vdW-DF2's structures and vibrations, and each functional's single points. Doses are 10 Pa of the precursor for 2 s and 100 Pa of each co-reactant for 10 s. optB88-vdW is close kin to rev-vdW-DF2, and RPBE has no dispersion, which can give a molecule a false barrier to landing. The model has only the film's own surface and buries free carbon only where a quantity says so, so it can miss the decomposition that ends a real window. It assumes that by-products never return, so that an uphill cycle can run, that a dose of Si or B limits itself, and that just one layer of a compound film can react in a cycle, and mixes freely. It also assumes that H and a co-reactant's own species don't crowd the precursor's, though in DFT's layers they do. Many windows rest on that, so a note gives rev-vdW-DF2's value with shared crowding where it differs. Each cycle has its own list of steps, whose choice can change a carbon-bearing precursor's growth hundreds of times, and decide whether there is any. A full layer can jam, since a step's products need their whole size in it, which can give a false lack of growth. Growth can be very sensitive to those sizes: making one residue 7% smaller cut one cycle's a hundredfold, and giving fragments that differ only in H their own sizes, in place of one, moved some onsets by over 200 K, in several functionals alike. Growth counts as the film's where it's near its composition, the precursor doesn't go on depositing with its residues, and no one foreign solid stays favoured, with over one atom a nm² of its foreign elements on the face, through all the doses (in unlimited growth, the precursor's) of the last cycle, or of most of the last ones where they swing. One usually is after some dose, so a real film may be impure. Growth doesn't count as self-limited where a longer dose of the precursor, or of a co-reactant with Al or Zn, was found to raise the deposit steeply, to several layers. All four functionals put every checked deposition from a halide, a carbonyl or RuO4 too far uphill, by about half of its enthalpy's mean size, so a lack of growth, or etching, may be false even where they agree. This model missed our pass mark against published processes (70% of each outcome right, and temperatures within 50 K, better than guessing their median and 75% in order). So did an earlier version, whose cases guided its changes. It ran at its own doses, on flat faces, and is fitted to no case, but wasn't built blind to any. Growth counted, self-limited or not, at any temperature that the paper tried, unless one foreign solid stayed favoured. The figures are rev-vdW-DF2's. Its new cases are too few for a pass. Of 6 processes that grew the metal, it grew it in 3, but all of those are just old cases with one more dose. In 6 that grew an oxide or a nitride, it grew no metal, but nothing else either. For 7 precursors, its temperatures of decomposition were a mean 219 K from the published ones (42% of the absolute temperature; +162 K with its sign), or 120 K (23%; +40 K) if their carbon can become graphite, against 85 K for guessing their median. Many of the published ones are only upper bounds, and one is disputed. On the old cases, which are no test of the changes, it grew the metal in 19 of the 24 that did (RPBE in 4, and rev-vdW-DF2 in 2 if every adsorbate crowds every other), and wrongly in 3 of the 11 that didn't. It was off by 78 K (16%; +58 K) in 18 lowest reported temperatures of growth, against 47 K for guessing, and by 267 K (50%; +255 K) in 8 of decomposition, or 126 K (24%; +37 K) with graphite, against 86 K. Temperatures outside 50 to 650 °C count as those ends, and without graphite 9 of the 15 precursors didn't decompose below 650 °C. Most of the processes that grew the metal burn the ligands of Ru, Rh or Ir, and none confirms the model's growth from a chloride, or of a silicide or an aluminide. The model also missed our pass mark on published processes for Co, Cu, Ni, Pt, W and four nitrides, with no silicide or aluminide among them. They were listed beforehand, but the model was then changed after runs on closely related cycles, and a few weren't calculated. In rev-vdW-DF2 it grew the metal in 13 of 15 that did (7 if every adsorbate crowds every other, and 4 in RPBE), though two of those were only a Cu precursor's own decomposition. The count stayed at 13 until more of nitrogen's steps were added, which made it 14, but that came after these results had been seen, so the gain is no test. It grew the metal in just 2 of 12 more that had been set aside as poorer tests. It grew a conducting nitride in 2 of 10 that did, and only from 450 °C. Of 28 that gave an oxide, another nitride or nothing, it wrongly grew the conductor in 11 (4 with that crowding), and nothing in 14. With O₂ or O₃ as the only co-reactant, all 12 processes of Co, Cu, Ni and W really gave oxides, but it gave the metal in 7. It was off by a mean 122 K (23% of the absolute temperature; +89 K with its sign) in 11 lowest reported temperatures of growth, most of all on the nitrides, against 79 K for guessing their median. In 11 temperatures of decomposition, many only bounds and none on Cu or Ni, it was off by 264 K (51%; +264 K), or 135 K (26%; +84 K) with graphite, against 66 K. Those figures count as 650 °C the 2 that didn't grow below that, and the 7 that didn't decompose (1 with graphite)."], "members": [{"member": "η₂-CuAl(001)", "note": "With shared crowding, 823 K. Any metal from the precursor by itself grows at this compound face's rates, though it would soon cover the face, so such growth may be false. As the precursor lands, a ligand already lets go of much of its hold on the metal, so its binding includes that, and its first barriers aren't those of the whole molecule. Whether a search finds such a form is partly chance, and can make similar precursors' binding differ by over 2 eV. The precursor's carbon has no sink in the model's main runs, so any that stays shuts the face, and limits the growth by assumption. A lack of deposition by the precursor alone, or a window's upper end, is therefore no sign that it's stable. In the other limit, if its carbon can also become graphite with no barrier, which may be too easy, the precursor alone first goes on depositing at 525 °C in rev-vdW-DF2. Only bare C atoms and chains become graphite, so any other fragments can jam the face, and delay that by over 100 K. Near or below the simulated amounts of CH3*, DFT's layers rebuild the face or react, so their saturation is unsure, and a real face may go on reacting.", "rev-vdW-DF2": 798.0, "r²SCAN+rVV10": 823.0, "optB88-vdW": 773.0, "RPBE": 723.0}, {"member": "θ-CuAl₂(001)", "note": "No temperature can be given in rev-vdW-DF2, r²SCAN+rVV10, optB88-vdW and RPBE. As the precursor lands, a ligand already lets go of much of its hold on the metal, so its binding includes that, and its first barriers aren't those of the whole molecule. Whether a search finds such a form is partly chance, and can make similar precursors' binding differ by over 2 eV. The precursor's carbon has no sink in the model's main runs, so any that stays shuts the face, and limits the growth by assumption. A lack of deposition by the precursor alone, or a window's upper end, is therefore no sign that it's stable. In the other limit, if its carbon can also become graphite with no barrier, which may be too easy, the precursor alone still stops up to 650 °C in rev-vdW-DF2. Other residues, or fragments that don't reach bare C, can still shut the face, so that is no sign of stability either. Near or below the simulated amounts of N*, DFT's layers rebuild the face or react, so their saturation is unsure, and a real face may go on reacting."}, {"member": "θ-CuAl₂(101)", "note": "With shared crowding, 698 K. Any metal from the precursor by itself grows at this compound face's rates, though it would soon cover the face, so such growth may be false. As the precursor lands, a ligand already lets go of much of its hold on the metal, so its binding includes that, and its first barriers aren't those of the whole molecule. Whether a search finds such a form is partly chance, and can make similar precursors' binding differ by over 2 eV. The precursor's carbon has no sink in the model's main runs, so any that stays shuts the face, and limits the growth by assumption. A lack of deposition by the precursor alone, or a window's upper end, is therefore no sign that it's stable. In the other limit, if its carbon can also become graphite with no barrier, which may be too easy, the precursor alone first goes on depositing at 400 °C in rev-vdW-DF2. Only bare C atoms and chains become graphite, so any other fragments can jam the face, and delay that by over 100 K. Near or below the simulated amounts of Cu*, C* and N*, DFT's layers rebuild the face or react, so their saturation is unsure, and a real face may go on reacting.", "rev-vdW-DF2": 673.0, "r²SCAN+rVV10": 498.0, "optB88-vdW": 723.0, "RPBE": 523.0}], "agreement": {"margin": 25.0, "all methods but RPBE": {"on_each_member's_sign": {"agree": 2, "disagree": 0}, "on_each_pair's_order": {"agree": 1, "disagree": 0}}, "all methods": {"on_each_member's_sign": {"agree": 2, "disagree": 0}, "on_each_pair's_order": {"agree": 1, "disagree": 0}}, "r²SCAN+rVV10 against rev-vdW-DF2": {"on_each_member's_sign": {"agree": 2, "disagree": 0}, "on_each_pair's_order": {"agree": 1, "disagree": 0}, "mean_difference": -75.0, "mean_absolute_difference_as_percent_of_the_mean_size": 13.6, "mean_absolute_difference_in_changes_between_members_as_percent_of_their_mean_size": 160.0}, "optB88-vdW against rev-vdW-DF2": {"on_each_member's_sign": {"agree": 2, "disagree": 0}, "on_each_pair's_order": {"agree": 1, "disagree": 0}, "mean_difference": 12.5, "mean_absolute_difference_as_percent_of_the_mean_size": 5.1, "mean_absolute_difference_in_changes_between_members_as_percent_of_their_mean_size": 60.0}, "RPBE against rev-vdW-DF2": {"on_each_member's_sign": {"agree": 2, "disagree": 0}, "on_each_pair's_order": {"agree": 1, "disagree": 0}, "mean_difference": -112.0, "mean_absolute_difference_as_percent_of_the_mean_size": 15.3, "mean_absolute_difference_in_changes_between_members_as_percent_of_their_mean_size": 60.0}}}, {"quantity": "the width of the film's window of self-limited growth up to 400 °C, in K (25 for each temperature in it)", "methods_and_checks": ["Our own mean-field simulations of thermal ALD on one face of the film, every 25 °C from 50 to 650 °C, with rate constants from plane-wave DFT: rev-vdW-DF2's structures and vibrations, and each functional's single points. Doses are 10 Pa of the precursor for 2 s and 100 Pa of each co-reactant for 10 s. optB88-vdW is close kin to rev-vdW-DF2, and RPBE has no dispersion, which can give a molecule a false barrier to landing. The model has only the film's own surface and buries free carbon only where a quantity says so, so it can miss the decomposition that ends a real window. It assumes that by-products never return, so that an uphill cycle can run, that a dose of Si or B limits itself, and that just one layer of a compound film can react in a cycle, and mixes freely. It also assumes that H and a co-reactant's own species don't crowd the precursor's, though in DFT's layers they do. Many windows rest on that, so a note gives rev-vdW-DF2's value with shared crowding where it differs. Each cycle has its own list of steps, whose choice can change a carbon-bearing precursor's growth hundreds of times, and decide whether there is any. A full layer can jam, since a step's products need their whole size in it, which can give a false lack of growth. Growth can be very sensitive to those sizes: making one residue 7% smaller cut one cycle's a hundredfold, and giving fragments that differ only in H their own sizes, in place of one, moved some onsets by over 200 K, in several functionals alike. Growth counts as the film's where it's near its composition, the precursor doesn't go on depositing with its residues, and no one foreign solid stays favoured, with over one atom a nm² of its foreign elements on the face, through all the doses (in unlimited growth, the precursor's) of the last cycle, or of most of the last ones where they swing. One usually is after some dose, so a real film may be impure. Growth doesn't count as self-limited where a longer dose of the precursor, or of a co-reactant with Al or Zn, was found to raise the deposit steeply, to several layers. All four functionals put every checked deposition from a halide, a carbonyl or RuO4 too far uphill, by about half of its enthalpy's mean size, so a lack of growth, or etching, may be false even where they agree. This model missed our pass mark against published processes (70% of each outcome right, and temperatures within 50 K, better than guessing their median and 75% in order). So did an earlier version, whose cases guided its changes. It ran at its own doses, on flat faces, and is fitted to no case, but wasn't built blind to any. Growth counted, self-limited or not, at any temperature that the paper tried, unless one foreign solid stayed favoured. The figures are rev-vdW-DF2's. Its new cases are too few for a pass. Of 6 processes that grew the metal, it grew it in 3, but all of those are just old cases with one more dose. In 6 that grew an oxide or a nitride, it grew no metal, but nothing else either. For 7 precursors, its temperatures of decomposition were a mean 219 K from the published ones (42% of the absolute temperature; +162 K with its sign), or 120 K (23%; +40 K) if their carbon can become graphite, against 85 K for guessing their median. Many of the published ones are only upper bounds, and one is disputed. On the old cases, which are no test of the changes, it grew the metal in 19 of the 24 that did (RPBE in 4, and rev-vdW-DF2 in 2 if every adsorbate crowds every other), and wrongly in 3 of the 11 that didn't. It was off by 78 K (16%; +58 K) in 18 lowest reported temperatures of growth, against 47 K for guessing, and by 267 K (50%; +255 K) in 8 of decomposition, or 126 K (24%; +37 K) with graphite, against 86 K. Temperatures outside 50 to 650 °C count as those ends, and without graphite 9 of the 15 precursors didn't decompose below 650 °C. Most of the processes that grew the metal burn the ligands of Ru, Rh or Ir, and none confirms the model's growth from a chloride, or of a silicide or an aluminide. The model also missed our pass mark on published processes for Co, Cu, Ni, Pt, W and four nitrides, with no silicide or aluminide among them. They were listed beforehand, but the model was then changed after runs on closely related cycles, and a few weren't calculated. In rev-vdW-DF2 it grew the metal in 13 of 15 that did (7 if every adsorbate crowds every other, and 4 in RPBE), though two of those were only a Cu precursor's own decomposition. The count stayed at 13 until more of nitrogen's steps were added, which made it 14, but that came after these results had been seen, so the gain is no test. It grew the metal in just 2 of 12 more that had been set aside as poorer tests. It grew a conducting nitride in 2 of 10 that did, and only from 450 °C. Of 28 that gave an oxide, another nitride or nothing, it wrongly grew the conductor in 11 (4 with that crowding), and nothing in 14. With O₂ or O₃ as the only co-reactant, all 12 processes of Co, Cu, Ni and W really gave oxides, but it gave the metal in 7. It was off by a mean 122 K (23% of the absolute temperature; +89 K with its sign) in 11 lowest reported temperatures of growth, most of all on the nitrides, against 79 K for guessing their median. In 11 temperatures of decomposition, many only bounds and none on Cu or Ni, it was off by 264 K (51%; +264 K), or 135 K (26%; +84 K) with graphite, against 66 K. Those figures count as 650 °C the 2 that didn't grow below that, and the 7 that didn't decompose (1 with graphite)."], "members": [{"member": "η₂-CuAl(001)", "note": "Any metal from the precursor by itself grows at this compound face's rates, though it would soon cover the face, so such growth may be false. As the precursor lands, a ligand already lets go of much of its hold on the metal, so its binding includes that, and its first barriers aren't those of the whole molecule. Whether a search finds such a form is partly chance, and can make similar precursors' binding differ by over 2 eV. The precursor's carbon has no sink in the model's main runs, so any that stays shuts the face, and limits the growth by assumption. A lack of deposition by the precursor alone, or a window's upper end, is therefore no sign that it's stable. In the other limit, if its carbon can also become graphite with no barrier, which may be too easy, the precursor alone first goes on depositing at 525 °C in rev-vdW-DF2. Only bare C atoms and chains become graphite, so any other fragments can jam the face, and delay that by over 100 K. At 275 °C in optB88-vdW the cycles don't settle, but swing, and their mean is given. Such swings need the model's uniform layer, and may not be real. Near or below the simulated amounts of CH3*, DFT's layers rebuild the face or react, so their saturation is unsure, and a real face may go on reacting.", "rev-vdW-DF2": 0.0, "r²SCAN+rVV10": 0.0, "optB88-vdW": 0.0, "RPBE": 0.0}, {"member": "θ-CuAl₂(001)", "note": "As the precursor lands, a ligand already lets go of much of its hold on the metal, so its binding includes that, and its first barriers aren't those of the whole molecule. Whether a search finds such a form is partly chance, and can make similar precursors' binding differ by over 2 eV. The precursor's carbon has no sink in the model's main runs, so any that stays shuts the face, and limits the growth by assumption. A lack of deposition by the precursor alone, or a window's upper end, is therefore no sign that it's stable. In the other limit, if its carbon can also become graphite with no barrier, which may be too easy, the precursor alone still stops up to 650 °C in rev-vdW-DF2. Other residues, or fragments that don't reach bare C, can still shut the face, so that is no sign of stability either. Near or below the simulated amounts of N*, DFT's layers rebuild the face or react, so their saturation is unsure, and a real face may go on reacting.", "rev-vdW-DF2": 0.0, "r²SCAN+rVV10": 0.0, "optB88-vdW": 0.0, "RPBE": 0.0}, {"member": "θ-CuAl₂(101)", "note": "Any metal from the precursor by itself grows at this compound face's rates, though it would soon cover the face, so such growth may be false. As the precursor lands, a ligand already lets go of much of its hold on the metal, so its binding includes that, and its first barriers aren't those of the whole molecule. Whether a search finds such a form is partly chance, and can make similar precursors' binding differ by over 2 eV. The precursor's carbon has no sink in the model's main runs, so any that stays shuts the face, and limits the growth by assumption. A lack of deposition by the precursor alone, or a window's upper end, is therefore no sign that it's stable. In the other limit, if its carbon can also become graphite with no barrier, which may be too easy, the precursor alone first goes on depositing at 400 °C in rev-vdW-DF2. Only bare C atoms and chains become graphite, so any other fragments can jam the face, and delay that by over 100 K. Growth counts as self-limited at 275 °C in RPBE, though it's unlimited at a lower temperature. Only thresholds tell the two apart, so it may still rise in step with the dose. In rev-vdW-DF2 at 300 to 325 and 400 °C a dose converts or removes nearly all of the main solid in the one layer within reach, so with a deeper reach it might go on. Near or below the simulated amounts of Cu*, C* and N*, DFT's layers rebuild the face or react, so their saturation is unsure, and a real face may go on reacting.", "rev-vdW-DF2": 0.0, "r²SCAN+rVV10": 0.0, "optB88-vdW": 0.0, "RPBE": 0.0}], "agreement": {"margin": 25.0, "all methods but RPBE": {"on_each_member's_sign": {"agree": 0, "disagree": 0, "too_close_to_tell": 3}, "on_each_pair's_order": {"agree": 0, "disagree": 0, "too_close_to_tell": 3}}, "all methods": {"on_each_member's_sign": {"agree": 0, "disagree": 0, "too_close_to_tell": 3}, "on_each_pair's_order": {"agree": 0, "disagree": 0, "too_close_to_tell": 3}}, "r²SCAN+rVV10 against rev-vdW-DF2": {"on_each_member's_sign": {"agree": 0, "disagree": 0, "too_close_to_tell": 3}, "on_each_pair's_order": {"agree": 0, "disagree": 0, "too_close_to_tell": 3}, "mean_difference": 0.0, "mean_absolute_difference_as_percent_of_the_mean_size": null, "mean_absolute_difference_in_changes_between_members_as_percent_of_their_mean_size": null}, "optB88-vdW against rev-vdW-DF2": {"on_each_member's_sign": {"agree": 0, "disagree": 0, "too_close_to_tell": 3}, "on_each_pair's_order": {"agree": 0, "disagree": 0, "too_close_to_tell": 3}, "mean_difference": 0.0, "mean_absolute_difference_as_percent_of_the_mean_size": null, "mean_absolute_difference_in_changes_between_members_as_percent_of_their_mean_size": null}, "RPBE against rev-vdW-DF2": {"on_each_member's_sign": {"agree": 0, "disagree": 0, "too_close_to_tell": 3}, "on_each_pair's_order": {"agree": 0, "disagree": 0, "too_close_to_tell": 3}, "mean_difference": 0.0, "mean_absolute_difference_as_percent_of_the_mean_size": null, "mean_absolute_difference_in_changes_between_members_as_percent_of_their_mean_size": null}}}]}